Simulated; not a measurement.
{"formula": "S4At2O15", "space_group": "P1", "property": "Bader charges", "method": {"name": "r²SCAN+rVV10, with Bader's analysis of the density", "program": "our DFT code", "known_error": "In our tests on over 100 crystals, our DFT code's and VASP's mean charges of an element differed by 0.01 e in the median, and by about 0.3 e at most, in perchlorates, where our DFT code's match a calculation with all the electrons."}, "notes": ["Sites are numbered by element in the order of the structure's list, and are given only where an element's atoms differ by 0.05 e or more.", "A Bader charge is not an oxidation state: in a salt it's usually smaller, and in an alloy it also counts how the atoms share the space.", "Our own script averages the atoms' charges, and gives any maximum of the density on a bond between two like atoms of a non-metal or metalloid to those atoms.", "The values leave out spin–orbit coupling.", "The remaining notes are on the crystal's structure and ground state.", "Nearly all the compounds of At from which the hull is built are copies of like elements' compounds, so a missing competing phase is likelier than usual.", "Spin–orbit coupling, left out unless a result names it, is strong in At. In our r²SCAN tests it raised four astatides' formation energies by 0.2 eV per At atom, lowered KAtF₄'s by as much, and narrowed the astatides' gaps by up to 0.9 eV.", "The gap in r²SCAN+rVV10 is typically 20 to 30% too narrow, by our tests."], "structure": {"cell": {"a": 5.308, "b": 6.642, "c": 9.104, "alpha": 96.43, "beta": 95.76, "gamma": 108.38}, "sites": [["S", "1a", 0, 0, 0], ["S", "1a", 0.1677, 0.5301, 0.6278], ["S", "1a", 0.5632, 0.0468, 0.4004], ["S", "1a", 0.8325, 0.5576, 0.0443], ["At", "1a", 0.2995, 0.0472, 0.7167], ["At", "1a", 0.5068, 0.5369, 0.3273], ["O", "1a", 0.0503, 0.0749, 0.1564], ["O", "1a", 0.0872, 0.5479, 0.0165], ["O", "1a", 0.1575, 0.4894, 0.4601], ["O", "1a", 0.248, 0.9686, 0.9449], ["O", "1a", 0.2955, 0.3923, 0.699], ["O", "1a", 0.3196, 0.0476, 0.4737], ["O", "1a", 0.3834, 0.755, 0.6802], ["O", "1a", 0.467, 0.8409, 0.2851], ["O", "1a", 0.5883, 0.3872, 0.9904], ["O", "1a", 0.6132, 0.2207, 0.3077], ["O", "1a", 0.7852, 0.052, 0.5051], ["O", "1a", 0.7805, 0.7564, 0.9733], ["O", "1a", 0.8531, 0.6275, 0.2142], ["O", "1a", 0.8754, 0.1009, 0.8982], ["O", "1a", 0.9098, 0.524, 0.6636]], "relaxed_in": "r²SCAN+rVV10", "starting_structure": "a guess, made by putting other elements into another crystal's structure, with its cell estimated from like compounds, by learned potentials and a fit to DFT's volumes"}, "values": {"mean_charges_e": {"S": 3.98, "At": 1.91, "O": -1.32}, "charges_of_unlike_sites_e": {"S1": 3.94, "S2": 4.02, "S3": 4.02, "S4": 3.95, "At1": 1.94, "At2": 1.89, "O1": -1.35, "O2": -1.34, "O3": -1.32, "O4": -1.27, "O5": -1.36, "O6": -1.31, "O7": -1.24, "O8": -1.24, "O9": -1.37, "O10": -1.32, "O11": -1.39, "O12": -1.27, "O13": -1.25, "O14": -1.37, "O15": -1.37}, "mean_basin_volumes_Å3": {"S": 3.8, "At": 24.9, "O": 15.6}}, "ground_state": {"method": "r²SCAN+rVV10", "program": "our DFT code", "energy_above_hull_meV_per_atom": 0, "magnetic_order": "none"}, "run_times": {"this_property": ["Our DFT code, r²SCAN+rVV10 single point with Bader charges (21 atoms, 140 k-points): 50 s on 16 vCPUs (Intel Xeon)."]}}